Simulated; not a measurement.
{"formula": "GdY3(PO4)4", "space_group": "Cm", "property": "magnetic ground state among collinear orders", "method": {"name": "r²SCAN", "program": "dft", "known_error": "On compounds whose moments are Gd's in our tests, it told rightly whether a magnet has a net moment or is an antiferromagnet in 74 of 88, and gave a net moment to 14 of the 68 antiferromagnets. Its competing phases and elements may have used any of our builds. Put on one zero, their energies agreed within 0.13 meV per atom in nine of ten, but about one magnetic run in fifty ended in another state."}, "notes": ["The moments are spins alone, and a site's is that within a sphere whose radius is about 0.4 of its atom's shortest bond.", "The gap in r²SCAN is typically 20 to 30% too narrow, by our tests."], "caution": "Some of these results are doubtful; see the notes after them.", "structure": {"cell": {"a": 9.192, "b": 6.925, "c": 9.192, "beta": 97.77}, "sites": [["Gd", "2a", -0.0001, 0, 0], ["Y", "2a", 0.1247, 0, 0.6245], ["Y", "2a", 0.4999, 0, 0.5002], ["Y", "2a", 0.6251, 0, 0.1257], ["P", "2a", 0.2513, 0, 0.2512], ["P", "2a", 0.3756, 0, 0.8737], ["P", "2a", 0.7485, 0, 0.749], ["P", "2a", 0.8742, 0, 0.3764], ["O", "2a", 0.2091, 0, 0.8808], ["O", "2a", 0.2433, 0, 0.4176], ["O", "2a", 0.383, 0, 0.7073], ["O", "2a", 0.4179, 0, 0.2433], ["O", "2a", 0.7077, 0, 0.3839], ["O", "2a", 0.7399, 0, 0.9154], ["O", "2a", 0.8813, 0, 0.2098], ["O", "2a", 0.9148, 0, 0.7402], ["O", "4b", 0.1692, 0.3255, 0.6698], ["O", "4b", 0.1726, 0.1751, 0.1724], ["O", "4b", 0.4548, 0.1733, 0.9541], ["O", "4b", 0.4542, 0.3258, 0.4552]], "relaxed_in": "r²SCAN", "starting_structure": "a guess, made by putting other elements into another crystal's structure, and relaxing or resizing it with learned potentials"}, "values": {"magnetic_order": "ferromagnetic", "kind_of_order_is_decided_in_this_method": false, "net_moment_μB_per_formula_unit": 7.0, "magnetisation_T": 0.28, "site_moments_μB": {"Gd": 6.88}}, "ground_state": {"method": "r²SCAN", "program": "dft", "energy_above_hull_meV_per_atom": 1}, "notes_on_the_results": {"notes": ["The lowest orders that were compared lie within 1 meV per magnetic atom of each other, so in this method the crystal would order only below about 10 K, if at all, unless other pairs of spins couple more strongly.", "The magnetic order is undecided, since the lowest states are too close to rank with confidence. One of them has opposed spins and no net moment, and the values are for another.", "This is the lowest state found from six collinear starts. With the full k-points, and relaxed only where that promised a gain, the best other state, in which the share of Gd–Gd pairs that are opposed is half at 5.75 Å and none at 9.19 Å, lies within 0.1 meV per Gd of it."]}}